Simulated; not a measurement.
{"material": "amorphous Si₈₂Ta₁₂Y₆ oxynitride with 25% N", "family": "silicate, aluminate and oxynitride glasses", "design": {"Al": 0, "Mg": 0, "Sr": 0, "La": 0, "Y": 6, "Sc": 0, "Ta": 12, "Ti": 0, "nitrogen": 25}, "nominal_atomic_percent": {"Si": 29.24, "Ta": 4.28, "Y": 2.14, "O": 48.26, "N": 16.09}, "method": "One small cell of this glass, which a learned potential quenched from the melt. r²SCAN in the DFT code relaxed the atoms without spin, in a cell whose volume the potential had set, and HSE06 was run on the result. A gap lies between a cell's highest filled and lowest empty levels at Γ, so tail and defect states count. The formation energy is from the elements' crystals and O₂ and N₂ molecules, with no correction. The quench is many orders of magnitude faster than any real melt's, and the glass has no hydrogen or pores, so a deposited film may be denser or lighter. This composition may crystallise, unmix or lose nitrogen when it is really melted.", "check_against_measurements": "None of these values has been checked against measurements.", "atoms_in_the_cell": {"N": 13, "O": 38, "Si": 23, "Ta": 4, "Y": 1}, "shows_crystalline_order": false, "formation_energy_ev_per_atom": -2.356, "r2scan_gap_ev": 2.729, "hse06_gap_ev": 3.734, "relaxation": {"converged": true, "steps": 7, "energy_change_ev": -0.246, "largest_force_left_ev_per_angstrom": 0.045}, "structure_from_the_learned_potential": {"cubic_cell_side_angstrom": 10.303, "positions_angstrom": {"N": [[4.881, 9.827, 9.341], [1.847, 5.562, 9.485], [2.123, 2.914, 8.483], [5.468, 1.213, 4.965], [3.664, 6.079, 5.725], [7.678, 9.74, 5.149], [10.049, 3.433, 4.295], [0.438, 2.197, 6.834], [0.447, 4.291, 1.502], [8.295, 2.703, 1.479], [4.327, 9.105, 5.935], [8.115, 4.947, 0.506], [10.097, 6.776, 0.319]], "O": [[3.096, 7.841, 3.834], [5.349, 2.114, 9.953], [1.377, 1.952, 2.709], [0.372, 0.948, 9.293], [10.265, 8.766, 8.317], [8.122, 1.887, 5.942], [0.336, 0.176, 4.379], [9.753, 3.323, 9.373], [6.963, 8.182, 7.491], [2.135, 4.51, 3.583], [7.898, 7.758, 0.514], [1.637, 9.465, 2.418], [4.453, 7.215, 8.03], [4.425, 2.487, 2.412], [3.025, 0.492, 4.126], [5.683, 5.359, 2.001], [8.254, 5.543, 3.503], [3.764, 8.662, 1.289], [2.169, 9.32, 9.606], [2.722, 3.576, 5.858], [0.959, 5.668, 5.578], [3.169, 1.164, 6.616], [6.636, 3.193, 3.64], [6.329, 0.577, 7.554], [9.385, 8.017, 2.823], [3.29, 0.948, 0.695], [10.071, 9.424, 0.571], [8.448, 6.275, 8.468], [8.903, 4.206, 6.402], [6.308, 0.915, 2.275], [3.456, 3.694, 0.327], [7.401, 0.594, 10.181], [8.639, 0.204, 2.355], [1.941, 6.771, 1.765], [8.685, 6.791, 6.001], [6.257, 5.733, 6.871], [1.901, 8.025, 6.347], [4.124, 4.632, 8.146]], "Si": [[3.995, 0.432, 5.403], [9.401, 8.101, 1.17], [6.936, 0.784, 5.856], [0.496, 2.369, 8.591], [1.132, 5.78, 0.718], [4.627, 5.81, 7.164], [9.322, 3.722, 0.605], [8.499, 6.387, 10.099], [2.612, 8.138, 2.323], [7.546, 6.7, 7.171], [0.556, 9.676, 9.474], [3.201, 7.793, 5.459], [0.927, 3.508, 2.997], [1.606, 0.483, 3.37], [4.147, 2.33, 0.8], [2.433, 4.985, 5.122], [3.52, 9.755, 0.104], [5.645, 1.939, 3.374], [2.184, 2.434, 6.848], [9.492, 2.749, 5.81], [6.056, 0.802, 9.28], [2.89, 4.271, 9.201], [7.688, 1.149, 1.422]], "Ta": [[5.24, 8.873, 7.66], [9.418, 5.297, 4.972], [9.034, 9.581, 3.898], [7.178, 4.51, 2.273]], "Y": [[0.795, 6.949, 7.821]]}}, "structure_relaxed_by_dft": {"cubic_cell_side_angstrom": 10.303, "positions_angstrom": {"N": [[4.874, 9.827, 9.346], [1.896, 5.573, 9.497], [2.124, 2.925, 8.487], [5.476, 1.192, 4.965], [3.648, 6.075, 5.724], [7.693, 9.748, 5.107], [10.051, 3.456, 4.285], [0.435, 2.236, 6.835], [0.448, 4.302, 1.488], [8.311, 2.678, 1.459], [4.298, 9.114, 5.978], [8.109, 4.943, 0.537], [10.102, 6.774, 0.286]], "O": [[3.092, 7.861, 3.848], [5.393, 2.095, 9.979], [1.384, 1.958, 2.71], [0.363, 0.968, 9.297], [10.247, 8.788, 8.323], [8.126, 1.886, 5.934], [0.323, 0.244, 4.419], [9.77, 3.369, 9.352], [6.931, 8.169, 7.501], [2.153, 4.494, 3.547], [7.907, 7.766, 0.528], [1.621, 9.479, 2.46], [4.405, 7.191, 8.001], [4.444, 2.46, 2.421], [3.014, 0.499, 4.153], [5.661, 5.202, 1.968], [8.229, 5.592, 3.526], [3.749, 8.679, 1.3], [2.157, 9.32, 9.601], [2.701, 3.596, 5.842], [0.971, 5.7, 5.497], [3.172, 1.192, 6.631], [6.678, 3.134, 3.625], [6.352, 0.567, 7.556], [9.399, 7.999, 2.814], [3.287, 0.96, 0.672], [10.099, 9.421, 0.589], [8.399, 6.287, 8.507], [8.882, 4.213, 6.339], [6.319, 0.893, 2.254], [3.486, 3.685, 0.338], [7.42, 0.553, 10.169], [8.665, 0.207, 2.345], [1.912, 6.806, 1.783], [8.696, 6.769, 6.056], [6.241, 5.744, 6.877], [1.884, 8.04, 6.345], [4.135, 4.608, 8.136]], "Si": [[3.991, 0.445, 5.429], [9.415, 8.092, 1.166], [6.957, 0.766, 5.866], [0.493, 2.389, 8.588], [1.141, 5.798, 0.707], [4.614, 5.77, 7.139], [9.301, 3.717, 0.59], [8.483, 6.38, 10.138], [2.602, 8.156, 2.337], [7.541, 6.692, 7.193], [0.545, 9.691, 9.477], [3.186, 7.802, 5.469], [0.926, 3.517, 2.971], [1.592, 0.504, 3.397], [4.177, 2.316, 0.811], [2.428, 4.988, 5.079], [3.5, 9.763, 0.108], [5.677, 1.914, 3.364], [2.18, 2.463, 6.849], [9.497, 2.745, 5.781], [6.07, 0.781, 9.287], [2.911, 4.258, 9.221], [7.692, 1.147, 1.406]], "Ta": [[5.199, 8.825, 7.697], [9.429, 5.309, 4.928], [9.058, 9.593, 3.879], [7.198, 4.487, 2.3]], "Y": [[0.772, 6.96, 7.839]]}}, "run_times": ["a learned potential's quench at 7 K/ps in LAMMPS, 4 melts to a run, 4 runs (398 to 401 atoms): 4,101 to 5,139 s each on 4 vCPUs (AMD EPYC).", "a learned potential's quench of 6 small cells in LAMMPS (81 atoms): 330 s on 4 vCPUs (AMD EPYC).", "r²SCAN relaxation, 6 runs (79 to 81 atoms): 27 to 188 s each on 16 vCPUs (AMD EPYC, Intel Xeon).", "r²SCAN single point, 6 runs (79 to 81 atoms): 6 to 13 s each on 16 vCPUs (AMD EPYC, Intel Xeon).", "HSE06 single point, 6 runs (79 to 81 atoms): 12 to 26 s each on 16 vCPUs (AMD EPYC)."]}